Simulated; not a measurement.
{"formula": "Ca2GeP2", "space_group": "P2_1/c", "property": "elastic stiffness", "method": {"name": "r²SCAN, from the stresses under strains of about 1% with the atoms relaxed, at 0 K", "program": "dft", "known_error": "In our tests of r²SCAN on semiconductors and insulators without moments, the bulk modulus was typically 6% from the measured one (167 crystals), and the shear modulus 4%, mostly too high (57)."}, "notes": ["The constants are the independent ones, in Voigt's notation, with x along a and y in the plane of a and b.", "The first three moduli are a polycrystal's, as Hill's means of Reuss's and Voigt's bounds, and they give the sound speeds and the Debye temperature. The hydrostatic bulk modulus is a single crystal's, in the limit of zero pressure. The minimum conductivity is Cahill's estimate of what vibrations alone would carry in the same solid fully disordered, at high temperature, and isn't the crystal's.", "An elastically stable crystal can still have unstable vibrations."], "structure": {"cell": {"a": 7.909, "b": 8.631, "c": 6.909, "beta": 105.41}, "sites": [["Ca", "4e", 0.0033, 0.1327, 0.2544], ["Ca", "4e", 0.4636, 0.6641, 0.0975], ["Ge", "4e", 0.3517, 0.0461, 0.9842], ["P", "4e", 0.2237, 0.6113, 0.6703], ["P", "4e", 0.2432, 0.1148, 0.6565]], "relaxed_in": "r²SCAN", "starting_structure": "a guess, made by putting other elements into another crystal's structure, and relaxing or resizing it with learned potentials"}, "values": {"bulk_modulus_GPa": 51.5, "shear_modulus_GPa": 32.1, "young_modulus_GPa": 79.8, "poisson_ratio": 0.24, "elastically_stable": true, "elastic_constants_GPa": {"C11": 104, "C12": 28.2, "C13": 19.5, "C22": 87.9, "C23": 31.0, "C33": 115, "C44": 33.2, "C55": 29.4, "C66": 32.7, "C15": 6.9, "C25": -13.3, "C35": 10.6, "C46": -7.1}, "density_g_per_cm3": 3.14, "hydrostatic_bulk_modulus_GPa": 51.3, "bulk_modulus_bounds_GPa": [51.3, 51.6], "shear_modulus_bounds_GPa": [30.0, 34.3], "universal_anisotropy_index": 0.72, "bulk_over_shear_modulus": 1.6, "young_moduli_along_x_y_z_GPa": [90.6, 63.7, 95.0], "linear_compressibilities_along_x_y_z_per_TPa": [6.6, 7.2, 5.69], "longitudinal_sound_speed_km_per_s": 5.48, "transverse_sound_speed_km_per_s": 3.2, "mean_sound_speed_km_per_s": 3.55, "debye_temperature_K": 373, "minimum_lattice_thermal_conductivity_W_per_m_K": 0.82}, "ground_state": {"method": "r²SCAN", "program": "dft", "energy_above_hull_meV_per_atom": 60, "magnetic_order": "none"}, "notes_on_the_results": {"notes": ["The remaining notes are on the crystal's structure and ground state.", "At its size, the gap in r²SCAN is typically 20 to 40% too narrow, by our tests, and can be under half the real one."]}, "run_times": {"this_property": ["r²SCAN relaxation in a fixed cell for the elastic constants, 9 runs (20 atoms, 120 k-points): from 8 s (1 step) to 2.0 min (5 steps) on 16 vCPUs, summing to 10 min."]}}